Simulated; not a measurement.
{"property": "nucleation of a metal on a surface: a small cluster, flat against heaped", "metal": "Sb", "atoms": 5, "substrate": "bare GaN(10-10)", "series": ["Sb clusters on bare GaN(10-10), by the number of atoms", "Clusters of 5 atoms on bare GaN(10-10), by the metal", "Clusters of 5 Sb atoms, by the substrate"], "slab": "The slab was cut from the bulk crystal, with 4 bilayers and a bare, relaxed back. The lowest 2 are held. Its cell has 96 atoms.", "method": "Plane-wave PAW DFT, with a dipole correction, a 2×2 k-mesh and 0.03 eV of Gaussian smearing, from which the energies are extrapolated to none. r²SCAN+rVV10 (cutoff 510 eV) chose the structures. PBEsol (510 eV) and rev-vdW-DF2 (510 eV) relaxed those again wherever they give a value, with no wider search. All are on r²SCAN+rVV10's lattice. In the DFT code each final energy had a search for lower electronic states with collinear spins, which doesn't try every magnetic order. There is no spin–orbit, zero-point or thermal term, and no vibrations were calculated. The free atom is in each method's lowest state, which needn't be the real atom's.", "search": "The learned potentials PET-MAD-S v1.6.0 and PET-OMat-S v1.0.0 (with D3) and a third one relaxed 470 random, grown and altered starts, and any that split or came within 4.3 Å of its periodic image was dropped. r²SCAN+rVV10 at 450 eV on a 1×1 k-mesh shifted off Γ began to relax 23 of their low structures, and went on with 4, of which 2 had the full settings. A potential also chose some of the relaxations' steps, but every structure here ends on DFT's own forces (at most 0.06 eV/Å, or 0.08 in the other relaxed methods).", "definitions": "A cluster is heaped if an atom sits on top of others, or stands over 1.2 Å above one and clearly further from the slab, so an upright one counts. Any other is called flat, and can be tilted, puckered or even three-dimensional. Either may be a saddle. One under which a bond of the slab has parted counts apart, as reacted. Reactions, alloying and defects weren't searched for. But for their difference, the energies are of the lower of flat and heaped, and a positive binding is a gain.", "known_errors": "This method missed our own marks against measurements. In r²SCAN+rVV10, dimers' binding on metals had a median error of 47% (0.09 eV; always guessing the measured median gives 34%), too strong in 6 of 14, with the right sign in 10 of 11 changes over 0.1 eV. Lone atoms' binding, nearly all on metals, had a median error of 26% (0.53 eV; always guessing the measured median gives 15%), too strong in 21 of 26, with the right sign in 48 of 62 changes over 0.1 eV. Whether the flat cluster of six is the lower gave the observed wetting in 50 of 59 pairs, and wrongly said 'wets' in 9 and 'does not wet' in 0, while guessing that metals alone are wetted gets 50. No nitride, silica or passivated face was among these. A search of twice the effort from another seed, on 25 random pairs of this sort, ended over 0.1 eV lower for 8 of 129 structures and as much higher for 1 (by at most 1.2 eV, or 11% of that one's binding against free atoms). It found 6 forms that the first hadn't, and missed 3. With a denser mesh (and a metal one layer thicker) or a wider sheet, the binding per atom of 12 clusters of four against free atoms moved by at most 0.09 eV (2%). Heaped less flat moved by at most 0.11 eV (10% of its mean size), but for one case whose new search missed the lowest heap, by 2.0 eV.", "doubts": ["Some of these results are doubtful; see the notes after them."], "energies_eV": {"heaped less flat, for the whole cluster (positive if flat is lower)": {"r²SCAN+rVV10": 1.05, "PBEsol": 1.03, "rev-vdW-DF2": 1.14}, "binding per atom, against lone adatoms": {"r²SCAN+rVV10": 0.98, "PBEsol": 1.11, "rev-vdW-DF2": 1.02}, "binding of the last atom, against a lone adatom": {"r²SCAN+rVV10": 1.12, "PBEsol": 1.22, "rev-vdW-DF2": 1.13}, "binding per atom, against free atoms": {"r²SCAN+rVV10": 3.34, "PBEsol": 3.53, "rev-vdW-DF2": 3.46}, "binding against two clusters, of 3 and 2 atoms": {"r²SCAN+rVV10": 1.46, "PBEsol": 1.45, "rev-vdW-DF2": 1.48}}, "agreement_on_the_sign": {"heaped less flat, for the whole cluster (positive if flat is lower)": "all 3 methods agree", "binding per atom, against lone adatoms": "all 3 methods agree"}, "structures_in_r²SCAN+rVV10": {"surface_cell_ang": [[10.85, 0.0], [-4.94, 9.09]], "flat": {"shape": "a line", "raised_atoms": 0, "distances_between_neighbours_ang": [3.02, 3.03, 3.27, 3.28], "each_atom's_nearest_in_the_slab_ang": ["N 2.16", "N 2.18", "N 2.18", "N 2.18", "N 2.16"], "heights_over_the_clean_slab's_highest_atom_but_H_ang": [1.9, 1.91, 1.89, 1.91, 1.9], "largest_move_of_a_slab_atom_but_H_ang": 0.45, "bader_charge_e": 1.54, "atoms'_Hirshfeld_moments_muB": [0.2, 0.0, 0.3, 0.0, 0.2], "moment_of_the_cell_muB": 1.0, "highest_filled_and_lowest_empty_level_on_the_mesh_from_the_vacuum_eV": [-4.33, -3.72], "binding_within_the_cluster_lifted_off_and_frozen_eV": 4.55, "binding_of_that_frozen_cluster_to_the_slab_eV": 12.15, "distance_to_its_periodic_image_ang": 5.1, "atoms_from_its_middle_ang": ["Sb 5.55 2.99 0.00", "Sb 2.87 1.58 0.01", "Sb 0.01 -0.01 -0.01", "Sb -2.90 -1.54 0.01", "Sb -5.53 -3.02 0.00"], "nearest_slab_atoms_ang": ["N 6.12 2.01 -1.85", "N -5.02 -4.03 -1.84", "N -2.27 -2.53 -1.83", "N 3.35 0.52 -1.83", "N 0.53 -0.98 -1.89", "Ga -3.78 0.27 -1.80", "Ga -6.54 -1.23 -1.76", "Ga 1.83 3.32 -1.80", "Ga 4.59 4.81 -1.76", "Ga -0.99 1.82 -1.80", "Ga -3.96 -2.72 -2.82", "Ga 4.43 1.84 -2.82", "Ga 7.29 3.33 -2.74", "Ga -6.77 -4.31 -2.74", "Ga 1.65 0.37 -2.81", "Ga -1.21 -1.19 -2.81"]}, "heaped": {"shape": "three-dimensional", "raised_atoms": 1, "distances_between_neighbours_ang": [2.84, 2.85, 2.92, 2.93, 3.64], "each_atom's_nearest_in_the_slab_ang": ["N 2.21", "Ga 2.63", "N 2.12", "N 2.15", "Ga 3.96"], "heights_over_the_clean_slab's_highest_atom_but_H_ang": [1.95, 2.36, 1.9, 1.9, 3.84], "largest_move_of_a_slab_atom_but_H_ang": 0.44, "bader_charge_e": 1.01, "atoms'_Hirshfeld_moments_muB": [0.1, 0.0, 0.0, 0.1, 0.7], "moment_of_the_cell_muB": 1.0, "highest_filled_and_lowest_empty_level_on_the_mesh_from_the_vacuum_eV": [-4.89, -3.88], "binding_within_the_cluster_lifted_off_and_frozen_eV": 7.54, "binding_of_that_frozen_cluster_to_the_slab_eV": 8.12, "distance_to_its_periodic_image_ang": 5.3, "atoms_from_its_middle_ang": ["Sb -0.11 -3.14 -0.44", "Sb 2.10 -1.26 -0.03", "Sb 0.08 2.59 -0.49", "Sb -2.53 1.28 -0.49", "Sb 0.47 0.54 1.45"], "nearest_slab_atoms_ang": ["N 0.71 1.76 -2.34", "N -2.04 0.27 -2.33", "N 0.43 -4.24 -2.28", "Ga 1.65 0.01 -2.29", "Ga -1.10 -1.47 -2.27", "Ga -3.58 3.11 -2.24", "N 3.20 -2.80 -2.42", "Ga -0.86 4.69 -2.54", "Ga -0.97 1.57 -3.32", "Ga -3.78 0.06 -3.25", "Ga 1.52 -2.94 -3.27", "Ga -1.30 -4.49 -3.22", "Ga 1.86 3.09 -3.23"]}}, "lone_adatom": {"binding_against_the_free_atom_eV": {"r²SCAN+rVV10": 2.36, "PBEsol": 2.42, "rev-vdW-DF2": 2.44}, "in_r²SCAN+rVV10": {"each_atom's_nearest_in_the_slab_ang": ["N 2.17"], "heights_over_the_clean_slab's_highest_atom_but_H_ang": [1.9], "largest_move_of_a_slab_atom_but_H_ang": 0.42, "bader_charge_e": 0.32, "atoms'_Hirshfeld_moments_muB": [0.8], "moment_of_the_cell_muB": 1.0, "highest_filled_and_lowest_empty_level_on_the_mesh_from_the_vacuum_eV": [-5.21, -3.83]}}, "free_atom's_unpaired_electrons": {"r²SCAN+rVV10": 3.0, "PBEsol": 3.0, "rev-vdW-DF2": 3.0, "HSE06+D3(BJ)": 3.0}, "clean_slab_in_r²SCAN+rVV10": {"band_edges_from_the_vacuum_on_a_2x2_mesh_through_Gamma_eV": [-5.87, -3.91]}, "other_runs": "Those of the lone adatom, the clean slab and the other references are in this pair's record of two atoms, and each smaller cluster's in its own.", "notes_on_the_results": {"doubts": ["With 5 Sb a learned potential gave a lower structure that came too near its periodic image, such as an endless chain, so a larger cell may hold a lower and longer shape."]}, "run_times": ["relaxations with a learned potential, and not DFT, 5 runs (101 atoms): 1 to 8 s each on one shared H100.", "search for a cluster's structures on the learned potential PET-MAD-S v1.6.0 (101 atoms): 441 s on 8 vCPUs (AMD EPYC).", "search for a cluster's structures on the learned potential PET-OMat-S v1.0.0 (101 atoms): 303 s on 8 vCPUs (AMD EPYC).", "r²SCAN+rVV10 points of a first look at a cluster, in the DFT code, 6 runs (101 atoms): 106 to 196 s each on 8 vCPUs (AMD EPYC, AMD EPYC 9755).", "r²SCAN+rVV10 points of a first look at a cluster (first steps chosen on PET-MAD-S v1.6.0, corrected to them), in the DFT code, 11 runs (101 atoms): 98 to 303 s each on 8 vCPUs (AMD EPYC, AMD EPYC 9755, Intel Xeon).", "r²SCAN+rVV10 points of a first look at a cluster (first steps chosen on PET-OMat-S v1.0.0, corrected to them), in the DFT code, 6 runs (101 atoms): 124 to 301 s each on 8 vCPUs (AMD EPYC 9755, Intel Xeon).", "r²SCAN+rVV10 points that relax a cluster, in the DFT code (101 atoms): 79 s on 8 vCPUs (AMD EPYC 9755).", "r²SCAN+rVV10 points that relax a cluster (first steps chosen on PET-MAD-S v1.6.0, corrected to them), in the DFT code, 2 runs (101 atoms): 130 to 529 s each on 8 vCPUs (AMD EPYC).", "r²SCAN+rVV10 points that relax a cluster, with the search for lower states, in the DFT code, 2 runs (101 atoms): 717 to 727 s each on 16 vCPUs (AMD EPYC).", "PBEsol points that relax a cluster, with the search for lower states, in the DFT code, 2 runs (101 atoms): 316 to 708 s each on 16 vCPUs (AMD EPYC 9755, Intel Xeon).", "rev-vdW-DF2 points that relax a cluster, with the search for lower states, in the DFT code, 2 runs (101 atoms): 212 to 224 s each on 16 vCPUs (AMD EPYC, Intel Xeon 6975P-C).", "r²SCAN+rVV10 single points of a cluster lifted off its slab, with the search for lower states, in the DFT code, 2 runs (5 atoms): 109 to 213 s each on 8 vCPUs (AMD EPYC, AMD EPYC 9755)."]}